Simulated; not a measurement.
{"material": "R-3m RbTbS₂(0001) on Pnma SrCaGe(001)", "family": "junctions of semiconductors and insulators", "design": {"substrate": "SrCaGe", "film": "RbTbS2", "fit": 1}, "method": "One abrupt interface between two stoichiometric slabs in vacuum, at 0 K, with the film strained to the substrate. Indices are on the axes of each space group's standard setting. Each crystal was relaxed beforehand in r²SCAN+rVV10 in VASP. The learned potential PET-MAD ranked its faces and endings, and with D3 chose the arrangement, and but for magnetic metals and some other magnets set the film's thinning and inner displacements and each slab's far face, which DFT holds as they are. r²SCAN+rVV10 in our DFT code (PAW, 480 eV, dipole correction) relaxed up to 6 Å on each side of the interface, and the same atoms of each slab alone, for up to three pairs of endings. The values are those of the pair with the highest work of separation less the cost of its two cuts, which is the potential's less what the bare slabs gain in DFT. Band edges are those of the unstrained bulk crystals in HSE06, plus any spin–orbit shift from r²SCAN in VASP, lined up by the atoms' potentials in each slab's middle, and followed to the interface along any field there.", "check_against_measurements": {"summary": "The valence offsets were compared with published measurements on 103 pairs, whatever face was measured, and the conduction offsets on 40, many of them derived from measured gaps. They were 0.91 and 0.93 eV off (root mean square). Half of the valence offsets were within 0.38 eV, but 19 missed by over 1 eV, and the worst by 3.9 eV. Sorted afterwards, those with a face that is said to be made neutral by a partly filled plane, or with a warning of a field, did no better than predicting no change, and those with a gap of over 6 eV were about 1.2 eV off. The work and the dipole are unchecked. About a fifth of the library was added after this comparison: most of its magnets, ordered alloys and semimetals, every crystal of over 24 atoms, and those with Pr, Nd or a noble gas.", "properties": {"valence offset": {"bar": "missed, with a mean error in a change of 0.92 eV, against a bar of 0.35 and 1.76 for predicting no change", "least_change_taken_as_resolved": "0.95 eV"}, "conduction offset": {"bar": "missed, with a mean error in a change of 0.70 eV, against a bar of 0.35 and 1.42 for predicting no change", "least_change_taken_as_resolved": "0.95 eV"}}}, "known_limit": "Where our DFT code holds a lanthanide's 4f shell in the core, it uses pslibrary's PAW files with an added f projector. That projector was set by agreement with VASP, so a repeat in VASP isn't wholly independent.", "warnings": ["The 4f electrons of Tb are held in the core, as for a trivalent atom, by pslibrary's PAW files with an added f projector that was set by agreement with VASP.", "Nothing tests how far the two crystals would react in time, or whether this interface could be grown. Other faces, endings or oxygen contents can give very different values."], "caution": "Some of these results are doubtful; see the notes after them.", "substrate": {"formula": "SrCaGe", "space_group": "Pnma", "lattice_lengths_A": [8.089, 4.923, 9.116], "face": "(001)", "cells_in_the_ending": 1, "outer_planes_before_relaxing": "Sr, CaGe at 0.8 Å, CaGe at 2.5 Å", "on_the_relaxed_bare_face": "each element's outermost atom lies at a depth of 0.0 Å for Sr, 0.8 Å for Ca and 0.8 Å for Ge", "hse06_gap_eV": 0.86, "r2scan_rvv10_gap_without_spin_orbit_coupling_eV": 0.73, "spin_orbit_coupling_included": true, "bare_ionisation_energy_eV": 2.68, "bare_electron_affinity_eV": 1.82}, "film": {"formula": "RbTbS2", "space_group": "R-3m", "lattice_lengths_A": [4.062, 4.062, 22.829], "face": "(0001)", "cells_in_the_ending": 2, "outer_planes_before_relaxing": "Rb, S₂ at 2.3 Å", "on_the_relaxed_bare_face": "each element's outermost atom lies at a depth of 0.0 Å for Rb, 2.0 Å for S and 3.5 Å for Tb", "note": "The lattice lengths are the unstrained crystal's, and the bare levels the strained film's.", "hse06_gap_eV": 3.13, "r2scan_rvv10_gap_without_spin_orbit_coupling_eV": 2.59, "spin_orbit_coupling_included": true, "bare_ionisation_energy_eV": 2.28, "bare_electron_affinity_eV": -0.85}, "fit": "8 cells of RbTbS₂(0001) on 3 of SrCaGe(001), with [1-210] along [100], in 119.5 Å² and 186 atoms; the film is strained by +5.0% and −0.4% in the plane and −1.5% along its normal", "values": {"valence_offset_eV": -2.99, "conduction_offset_eV": -0.72, "work_of_separation_J_per_m2": 0.6, "shortest_distance_across_A": 2.85, "interface_dipole_eV": -3.39, "alignment": "staggered (type II), with the lower conduction edge in RbTbS₂ and the higher valence edge in SrCaGe"}, "standard_errors": {"valence_offset_eV": 0.11, "conduction_offset_eV": 0.11, "interface_dipole_eV": 0.11}, "definitions": {"valence_offset_eV": "The film's valence edge less the substrate's.", "conduction_offset_eV": "The film's conduction edge less the substrate's.", "work_of_separation_J_per_m2": "The energy to part the interface into two relaxed slabs, with the film still strained.", "shortest_distance_across_A": "The shortest distance between an atom of the substrate and one of the film.", "interface_dipole_eV": "How far joining raises the film's levels against the substrate's, from where a common vacuum level puts them.", "standard_errors": "Rough allowances for tied endings, a field in a slab, charge in r²SCAN's bands or a semimetal's gap on the k-mesh. They aren't statistical, and leave out the method's own error."}, "search": ["the learned potential PET-MAD, with D3's dispersion, relaxed 32 placings, and has a work of separation of 0.65 J/m² for this one", "SrCaGe ends, before relaxing and in one cell of its face, in Sr, CaGe at 0.8 Å, CaGe at 2.5 Å", "RbTbS₂(0001) is made neutral by a partly filled outer plane, and ends, before relaxing and in 2 cells of its face, in Rb, S₂ at 2.3 Å", "the potential has no spin, and was given Y in place of Tb"], "other_endings": [], "bonding": "shortest distance across 2.85 Å (S–Sr, the film's atom first); contacts within 1.17 times their covalent radii and 0.7 Å of both atoms' shortest: S–Sr 5.0 per nm² at 2.85–3.30 Å, Rb–Ca 4.2 per nm² at 3.32–3.99 Å, Rb–Ge 4.2 per nm² at 3.43–3.96 Å, Rb–Sr 0.8 per nm² at 3.54 Å", "structure": {"cell_A": [[0.0, 8.089, 0.0], [-14.768, 0.0, 0.0], [0.0, 0.0, 60.48]], "symbols": "Sr Ge Ca Ca Ge Sr Sr Ge Ca Ca Ge Sr Sr Ge Ca Ca Ge Sr Sr Ge Ca Ca Ge Sr Sr Ge Ca Ca Ge Sr Sr Ge Ca Ca Ge Sr Sr Ge Ca Ca Ge Sr Sr Ge Ca Ca Ge Sr Sr Ge Ca Ca Ge Sr Sr Ge Ca Ca Ge Sr Sr Ge Ca Ca Ge Sr Sr Ge Ca Ca Ge Sr Sr Ge Ca Ca Ge Sr Sr Ge Ca Ca Ge Sr Sr Ge Ca Ca Ge Sr Rb S S Tb Tb S S Rb Rb S S Tb Tb S S Rb Rb S S Tb Tb S S Rb Rb S S Tb Tb S S Rb Rb S S Tb Tb S S Rb Rb S S Tb Tb S S Rb Rb S S Tb Tb S S Rb Rb S S Tb Tb S S Rb Rb S S Tb Tb S S Rb Rb S S Tb Tb S S Rb Rb S S Tb Tb S S Rb Rb S S Tb Tb S S Rb", "substrate_atoms": 90, "positions_from_the_learned_potential_A": [[-6.15, 3.72, 7.72], [-8.62, 1.97, 8.56], [-8.62, 7.1, 8.54], [-6.15, 1.13, 10.02], [-6.16, 6.14, 10.16], [-8.62, 3.94, 10.95], [-8.61, 7.97, 12.23], [-6.15, 2.16, 12.91], [-6.15, 5.24, 13.2], [-8.61, 2.85, 14.56], [-8.61, 5.93, 14.85], [-6.15, 0.17, 15.51], [-6.15, 4.22, 16.81], [-8.61, 1.89, 17.47], [-8.61, 6.89, 17.76], [-6.15, 1.19, 19.11], [-6.15, 6.2, 19.4], [-8.61, 3.87, 20.07], [-8.61, 7.91, 21.36], [-6.15, 2.16, 22.03], [-6.15, 5.24, 22.32], [-8.61, 2.85, 23.67], [-8.61, 5.93, 23.96], [-6.16, 0.11, 24.6], [-6.17, 4.27, 26.02], [-8.61, 1.94, 26.61], [-8.6, 6.92, 27.1], [-6.01, 1.15, 27.9], [-6.02, 6.37, 28.46], [-10.79, 6.76, 31.32], [-1.23, 3.72, 7.72], [-3.69, 1.97, 8.56], [-3.7, 7.1, 8.54], [-1.23, 1.13, 10.02], [-1.24, 6.14, 10.16], [-3.69, 3.94, 10.95], [-3.69, 7.97, 12.23], [-1.23, 2.16, 12.91], [-1.23, 5.24, 13.2], [-3.69, 2.85, 14.56], [-3.69, 5.93, 14.85], [-1.23, 0.17, 15.51], [-1.23, 4.22, 16.81], [-3.69, 1.89, 17.47], [-3.69, 6.89, 17.76], [-1.23, 1.19, 19.11], [-1.23, 6.2, 19.4], [-3.69, 3.87, 20.07], [-3.69, 7.91, 21.36], [-1.23, 2.16, 22.03], [-1.23, 5.24, 22.32], [-3.69, 2.85, 23.67], [-3.69, 5.93, 23.96], [-1.23, 0.13, 24.58], [-1.21, 4.21, 26.04], [-3.65, 1.87, 26.43], [-3.67, 6.81, 26.87], [-1.32, 1.13, 27.95], [-1.32, 6.3, 28.54], [-3.68, 6.84, 30.67], [-11.07, 3.72, 7.72], [-13.54, 1.97, 8.56], [-13.54, 7.1, 8.54], [-11.08, 1.13, 10.02], [-11.08, 6.14, 10.16], [-13.54, 3.94, 10.95], [-13.54, 7.97, 12.23], [-11.08, 2.16, 12.91], [-11.08, 5.24, 13.2], [-13.54, 2.85, 14.56], [-13.54, 5.93, 14.85], [-11.08, 0.17, 15.51], [-11.08, 4.22, 16.81], [-13.54, 1.89, 17.47], [-13.54, 6.89, 17.76], [-11.08, 1.19, 19.11], [-11.08, 6.2, 19.4], [-13.54, 3.87, 20.07], [-13.54, 7.91, 21.36], [-11.08, 2.16, 22.03], [-11.08, 5.24, 22.32], [-13.54, 2.85, 23.67], [-13.54, 5.93, 23.96], [-11.07, 0.12, 24.7], [-11.08, 4.26, 26.03], [-13.57, 1.91, 26.59], [-13.6, 6.87, 27.02], [-11.12, 1.28, 28.16], [-11.16, 6.37, 28.45], [-14.23, 4.79, 30.48], [-14.68, 0.74, 52.76], [-13.43, 2.73, 50.72], [-13.41, 6.8, 50.75], [-1.12, 6.76, 49.33], [-12.17, 0.74, 49.29], [-14.64, 0.7, 47.87], [-10.93, 2.76, 47.87], [-2.29, 0.72, 45.58], [-13.36, 2.74, 45.58], [-12.14, 0.72, 43.27], [-1.06, 6.79, 43.27], [-14.59, 4.76, 41.83], [-14.59, 0.72, 41.83], [-13.36, 6.78, 40.39], [-13.36, 2.74, 40.39], [-1.05, 6.79, 38.08], [-1.05, 2.74, 38.08], [-14.63, 0.74, 35.65], [-14.59, 4.74, 35.7], [-13.34, 2.74, 34.27], [-13.36, 6.78, 34.37], [-0.96, 6.74, 32.72], [-12.01, 0.7, 32.94], [-14.2, 0.62, 30.67], [-3.6, 2.76, 52.76], [-2.36, 4.75, 50.72], [-2.34, 0.73, 50.75], [-4.81, 0.7, 49.33], [-1.1, 2.76, 49.29], [-3.56, 2.72, 47.87], [-14.62, 4.78, 47.87], [-5.98, 2.74, 45.58], [-2.29, 4.76, 45.58], [-1.06, 2.74, 43.27], [-4.75, 0.72, 43.27], [-3.52, 6.79, 41.83], [-3.52, 2.74, 41.83], [-2.28, 0.72, 40.39], [-2.28, 4.76, 40.39], [-4.75, 0.72, 38.08], [-4.75, 4.76, 38.08], [-3.45, 2.73, 35.59], [-3.44, 6.82, 35.62], [-2.22, 4.77, 34.21], [-2.22, 0.74, 34.15], [-4.7, 0.73, 32.68], [-0.92, 2.82, 32.62], [-3.57, 3.27, 30.14], [-7.3, 4.78, 52.76], [-6.05, 6.78, 50.72], [-6.03, 2.75, 50.75], [-8.5, 2.72, 49.33], [-4.79, 4.78, 49.29], [-7.25, 4.75, 47.87], [-3.54, 6.8, 47.87], [-9.67, 4.76, 45.58], [-5.98, 6.79, 45.58], [-4.75, 4.76, 43.27], [-8.44, 2.74, 43.27], [-7.21, 0.72, 41.83], [-7.21, 4.76, 41.83], [-5.97, 2.74, 40.39], [-5.97, 6.78, 40.39], [-8.44, 2.74, 38.08], [-8.44, 6.79, 38.08], [-7.11, 4.76, 35.72], [-7.1, 0.72, 35.71], [-5.89, 6.78, 34.28], [-5.9, 2.76, 34.21], [-8.41, 2.73, 32.94], [-4.66, 4.83, 32.77], [-8.3, 4.27, 29.96], [-10.99, 6.81, 52.76], [-9.74, 0.71, 50.72], [-9.72, 4.78, 50.75], [-12.19, 4.74, 49.33], [-8.48, 6.8, 49.29], [-10.95, 6.77, 47.87], [-7.24, 0.73, 47.87], [-13.36, 6.79, 45.58], [-9.67, 0.72, 45.58], [-8.44, 6.79, 43.27], [-12.14, 4.76, 43.27], [-10.9, 2.74, 41.83], [-10.9, 6.79, 41.83], [-9.67, 4.76, 40.39], [-9.67, 0.72, 40.39], [-12.13, 4.76, 38.08], [-12.13, 0.72, 38.08], [-10.9, 6.75, 35.76], [-10.92, 2.74, 35.77], [-9.59, 0.74, 34.43], [-9.57, 4.69, 34.42], [-12.15, 4.75, 32.8], [-8.43, 6.72, 32.95], [-7.52, 0.58, 30.76]], "relaxed_positions_A": [[-6.15, 3.72, 7.72], [-8.62, 1.97, 8.56], [-8.62, 7.1, 8.54], [-6.15, 1.13, 10.02], [-6.16, 6.14, 10.16], [-8.62, 3.94, 10.95], [-8.61, 7.97, 12.23], [-6.15, 2.16, 12.91], [-6.15, 5.24, 13.2], [-8.61, 2.85, 14.56], [-8.61, 5.93, 14.85], [-6.15, 0.17, 15.51], [-6.15, 4.22, 16.81], [-8.61, 1.89, 17.47], [-8.61, 6.89, 17.76], [-6.15, 1.19, 19.11], [-6.15, 6.2, 19.4], [-8.61, 3.87, 20.07], [-8.61, 7.91, 21.36], [-6.15, 2.16, 22.03], [-6.15, 5.24, 22.32], [-8.61, 2.85, 23.67], [-8.61, 5.93, 23.96], [-6.16, 0.11, 24.55], [-6.12, 4.26, 26.02], [-8.58, 1.9, 26.58], [-8.56, 6.89, 27.08], [-6.0, 1.14, 27.87], [-5.99, 6.36, 28.52], [-10.78, 6.75, 31.3], [-1.23, 3.72, 7.72], [-3.69, 1.97, 8.56], [-3.7, 7.1, 8.54], [-1.23, 1.13, 10.02], [-1.24, 6.14, 10.16], [-3.69, 3.94, 10.95], [-3.69, 7.97, 12.23], [-1.23, 2.16, 12.91], [-1.23, 5.24, 13.2], [-3.69, 2.85, 14.56], [-3.69, 5.93, 14.85], [-1.23, 0.17, 15.51], [-1.23, 4.22, 16.81], [-3.69, 1.89, 17.47], [-3.69, 6.89, 17.76], [-1.23, 1.19, 19.11], [-1.23, 6.2, 19.4], [-3.69, 3.87, 20.07], [-3.69, 7.91, 21.36], [-1.23, 2.16, 22.03], [-1.23, 5.24, 22.32], [-3.69, 2.85, 23.67], [-3.69, 5.93, 23.96], [-1.31, 0.13, 24.52], [-1.23, 4.26, 26.0], [-3.64, 1.87, 26.42], [-3.65, 6.83, 26.89], [-1.34, 1.15, 27.95], [-1.23, 6.31, 28.51], [-3.59, 6.81, 30.73], [-11.07, 3.72, 7.72], [-13.54, 1.97, 8.56], [-13.54, 7.1, 8.54], [-11.08, 1.13, 10.02], [-11.08, 6.14, 10.16], [-13.54, 3.94, 10.95], [-13.54, 7.97, 12.23], [-11.08, 2.16, 12.91], [-11.08, 5.24, 13.2], [-13.54, 2.85, 14.56], [-13.54, 5.93, 14.85], [-11.08, 0.17, 15.51], [-11.08, 4.22, 16.81], [-13.54, 1.89, 17.47], [-13.54, 6.89, 17.76], [-11.08, 1.19, 19.11], [-11.08, 6.2, 19.4], [-13.54, 3.87, 20.07], [-13.54, 7.91, 21.36], [-11.08, 2.16, 22.03], [-11.08, 5.24, 22.32], [-13.54, 2.85, 23.67], [-13.54, 5.93, 23.96], [-10.98, 0.12, 24.63], [-11.06, 4.26, 25.99], [-13.54, 2.11, 26.8], [-13.59, 7.03, 26.86], [-11.02, 1.25, 28.15], [-11.19, 6.34, 28.4], [-13.64, 4.5, 29.54], [-14.71, 0.71, 52.76], [-13.47, 2.7, 50.72], [-13.44, 6.77, 50.75], [-1.15, 6.73, 49.33], [-12.2, 0.71, 49.29], [-14.67, 0.67, 47.87], [-10.96, 2.73, 47.87], [-2.32, 0.69, 45.58], [-13.39, 2.71, 45.58], [-12.17, 0.69, 43.28], [-1.09, 6.76, 43.28], [-14.62, 4.73, 41.83], [-14.62, 0.69, 41.83], [-13.39, 6.75, 40.39], [-13.39, 2.71, 40.39], [-1.09, 6.76, 38.08], [-1.09, 2.71, 38.08], [-14.59, 0.71, 35.73], [-14.59, 4.71, 35.74], [-13.39, 2.72, 34.25], [-13.4, 6.74, 34.35], [-1.06, 6.76, 32.86], [-12.02, 0.66, 32.94], [-14.25, 0.45, 30.71], [-3.64, 2.73, 52.76], [-2.39, 4.72, 50.72], [-2.37, 0.7, 50.75], [-4.84, 0.67, 49.33], [-1.13, 2.73, 49.29], [-3.59, 2.69, 47.87], [-14.65, 4.75, 47.87], [-6.01, 2.71, 45.58], [-2.32, 4.73, 45.58], [-1.09, 2.71, 43.28], [-4.78, 0.69, 43.28], [-3.55, 6.76, 41.83], [-3.55, 2.71, 41.83], [-2.31, 0.69, 40.39], [-2.31, 4.73, 40.39], [-4.78, 0.69, 38.08], [-4.78, 4.73, 38.08], [-3.5, 2.72, 35.71], [-3.49, 6.77, 35.73], [-2.25, 4.73, 34.25], [-2.24, 0.72, 34.26], [-4.69, 0.69, 32.76], [-0.98, 2.71, 32.76], [-3.51, 3.33, 30.1], [-7.33, 4.75, 52.76], [-6.08, 6.75, 50.72], [-6.06, 2.72, 50.75], [-8.53, 2.69, 49.33], [-4.82, 4.75, 49.29], [-7.29, 4.72, 47.87], [-3.58, 6.77, 47.87], [-9.7, 4.73, 45.58], [-6.01, 6.76, 45.58], [-4.78, 4.73, 43.28], [-8.47, 2.71, 43.28], [-7.24, 0.69, 41.83], [-7.24, 4.73, 41.83], [-6.01, 2.71, 40.39], [-6.01, 6.75, 40.39], [-8.47, 2.71, 38.08], [-8.47, 6.76, 38.08], [-7.16, 4.74, 35.75], [-7.14, 0.7, 35.75], [-5.89, 6.76, 34.32], [-5.92, 2.74, 34.26], [-8.41, 2.7, 32.97], [-4.67, 4.79, 32.81], [-8.26, 4.27, 30.01], [-11.02, 6.78, 52.76], [-9.77, 0.68, 50.72], [-9.75, 4.75, 50.75], [-12.22, 4.71, 49.33], [-8.51, 6.77, 49.29], [-10.98, 6.74, 47.87], [-7.27, 0.7, 47.87], [-13.39, 6.76, 45.58], [-9.7, 0.69, 45.58], [-8.47, 6.76, 43.28], [-12.17, 4.73, 43.28], [-10.93, 2.71, 41.83], [-10.93, 6.76, 41.83], [-9.7, 4.73, 40.39], [-9.7, 0.69, 40.39], [-12.16, 4.73, 38.08], [-12.16, 0.69, 38.08], [-10.92, 6.73, 35.79], [-10.94, 2.71, 35.79], [-9.61, 0.71, 34.45], [-9.62, 4.68, 34.42], [-12.13, 4.74, 32.8], [-8.44, 6.71, 32.97], [-7.41, 0.58, 30.82]], "largest_force_eV_per_A": 0.046}, "notes_on_the_results": {"warnings": ["The slab of RbTbS₂ carries a field, by which its levels are put 0.74 eV lower at the interface than in its middle. The values are less sure for that.", "In the slab of RbTbS₂, the elements' potentials have shifted from the bulk's by amounts that differ by 0.27 eV, and their mean places its edges.", "RbTbS₂'s bare levels, and so the dipole, are those of its partly filled plane, and may be far from a real surface's. So may the line-up, where the crystals hardly bond.", "The joined cell has next to no gap in r²SCAN, so the offsets depend on how the states there are filled.", "The joined cell has rearranged, moving an atom of Sr in SrCaGe by 4.2 Å and an atom of Rb in RbTbS₂ by 4.0 Å, and another search could end elsewhere.", "The crystals have begun to react or mix, and the values include that. These atoms have lost at least half of their shortest bonds to their own crystal, and are bonded to the other: 1 Sr of SrCaGe (from Ge to S).", "Alone, the slab of RbTbS₂ has rearranged, moving an atom of Rb by 4.0 Å, much as in the joined cell. Its bare levels are that slab's, and the work is measured against it."]}, "run_times": ["structure search with the learned potential PET-MAD and D3 (186 atoms): 277 s on 16 vCPUs (AMD EPYC).", "r²SCAN+rVV10 potentials and edges of a bulk crystal in our DFT code, 2 runs (4 to 12 atoms): 5 to 16 s each on 16 vCPUs (AMD EPYC).", "HSE06 band edges of a bulk crystal in our DFT code (12 atoms): 9 s on 16 vCPUs (AMD EPYC).", "HSE06 band edges of a bulk crystal in our DFT code (4 atoms): 20 s on 16 vCPUs (AMD EPYC).", "r²SCAN+rVV10 relaxation of a slab in our DFT code, 2 runs (186 atoms): 3,766 to 3,800 s each on 60 vCPUs (Intel Xeon).", "r²SCAN+rVV10 single point of a slab in our DFT code (186 atoms): 2,341 s on 60 vCPUs (Intel Xeon).", "r²SCAN+rVV10 relaxation of a slab in our DFT code, 2 runs (90 to 96 atoms): 55 to 124 s each on 16 vCPUs (Intel Xeon).", "r²SCAN+rVV10 single point of a slab in our DFT code, 2 runs (90 to 96 atoms): 101 to 178 s each on 16 vCPUs (Intel Xeon).", "r²SCAN+rVV10 relaxation of a slab in our DFT code, with no result as it stopped with an error, 4 runs: 461 to 757 s each on 16 vCPUs (Intel Xeon)."]}